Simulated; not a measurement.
{"series": "The antiphase boundary on (1 1 0) in zinc-blende GaAs, by free carriers", "what_changes": "the free carriers", "about": "These values are gathered from the members' own records, and the series may have further members that aren't given here. A pair of members is compared in the methods that have both. The methods disagree on it if two put it in opposite orders, each by more than any stated margin, and it's otherwise too close to tell if one is within that margin. Signs are counted likewise. A percentage is null where the mean size is within the margin. Agreement between methods doesn't show that they're right.", "quantities": [{"quantity": "the fault's energy, in mJ/m²", "methods_and_checks": [{"for": ["10×10²⁰ free electrons per cm³", "2×10²⁰ free electrons per cm³", "2×10²⁰ free holes per cm³", "10×10²⁰ free holes per cm³"], "about": "r²SCAN relaxed a member in the DFT code, with plane waves and PAW, and any other functional is a single point on that structure, scaled to its own volume but for HSE06 and TASK. The carriers have a uniform background of opposite charge in place of dopants, in the neutral crystal's lattice. The smearing weakens their binding, and a deep level can draw only on the carriers of this short cell. Boundaries of this sort haven't been checked against measurements. The effect of strain or of carriers hasn't been checked against measurements."}, {"for": ["none"], "about": "r²SCAN relaxed a member in the DFT code, with plane waves and PAW, and any other functional is a single point on that structure, scaled to its own volume but for HSE06 and TASK. Boundaries of this sort haven't been checked against measurements."}], "members": [{"member": "10×10²⁰ free electrons per cm³", "note": "In HSE06 the DFT code warned of excitonic_instability. That is a numerical caution on a cell with little or no gap, and not a finding.", "r2SCAN": 450.0, "HSE06": 457.0, "PBEsol": 391.0, "LDA": 399.0}, {"member": "2×10²⁰ free electrons per cm³", "note": "In HSE06 the DFT code warned of excitonic_instability. That is a numerical caution on a cell with little or no gap, and not a finding.", "r2SCAN": 479.0, "HSE06": 487.0, "PBEsol": 414.0, "LDA": 424.0}, {"member": "none", "r2SCAN": 489.0, "HSE06": 498.0, "PBEsol": 421.0, "LDA": 432.0}, {"member": "2×10²⁰ free holes per cm³", "note": "In HSE06 the DFT code warned of excitonic_instability. That is a numerical caution on a cell with little or no gap, and not a finding.", "r2SCAN": 466.0, "HSE06": 473.0, "PBEsol": 402.0, "LDA": 413.0}, {"member": "10×10²⁰ free holes per cm³", "note": "In HSE06 the DFT code warned of excitonic_instability. That is a numerical caution on a cell with little or no gap, and not a finding.", "r2SCAN": 414.0, "HSE06": 411.0, "PBEsol": 358.0, "LDA": 369.0}], "agreement": {"margin": 2.0, "all methods": {"on_each_member's_sign": {"agree": 5, "disagree": 0}, "on_each_pair's_order": {"agree": 10, "disagree": 0}}, "HSE06 against r2SCAN": {"on_each_member's_sign": {"agree": 5, "disagree": 0}, "on_each_pair's_order": {"agree": 10, "disagree": 0}, "mean_difference": 5.6, "mean_absolute_difference_as_percent_of_the_mean_size": 1.5, "mean_absolute_difference_in_changes_between_members_as_percent_of_their_mean_size": 14.0}, "PBEsol against r2SCAN": {"on_each_member's_sign": {"agree": 5, "disagree": 0}, "on_each_pair's_order": {"agree": 10, "disagree": 0}, "mean_difference": -62.4, "mean_absolute_difference_as_percent_of_the_mean_size": 13.6, "mean_absolute_difference_in_changes_between_members_as_percent_of_their_mean_size": 16.8}, "LDA against r2SCAN": {"on_each_member's_sign": {"agree": 5, "disagree": 0}, "on_each_pair's_order": {"agree": 10, "disagree": 0}, "mean_difference": -52.2, "mean_absolute_difference_as_percent_of_the_mean_size": 11.4, "mean_absolute_difference_in_changes_between_members_as_percent_of_their_mean_size": 15.6}}}]}